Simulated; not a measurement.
{"material": "Fd-3m Bi₂Ru₂O₇(111) on Fm-3m GeTe(111)", "family": "metals on semiconductors and insulators", "design": {"substrate": "GeTe Fm-3m", "film": "Bi2Ru2O7", "fit": 1}, "method": "One abrupt interface between two stoichiometric slabs in vacuum, at 0 K, with the film strained to the substrate. Indices are on the axes of each space group's standard setting. Each crystal was relaxed beforehand in r²SCAN+rVV10 in VASP. The learned potential PET-MAD ranked its faces and endings, and with D3 chose the arrangement, and but for magnetic metals and some other magnets set the film's thinning and inner displacements and each slab's far face, which DFT holds as they are. r²SCAN+rVV10 in our DFT code (PAW, 480 eV, dipole correction) relaxed up to 6 Å on each side of the interface, and the same atoms of each slab alone, for up to three pairs of endings. The values are those of the pair with the highest work of separation less the cost of its two cuts, which is the potential's less what the bare slabs gain in DFT. Band edges are those of the unstrained bulk crystals in HSE06, plus any spin–orbit shift from r²SCAN in VASP, lined up by the atoms' potentials in each slab's middle, and followed to the interface along any field there.", "check_against_measurements": {"summary": "The barriers were compared with published measurements on 249 pairs, whatever face was measured and with a pair's two barriers related by its measured gap, and were 0.45 eV off for electrons and 0.53 for holes (root mean square), with the largest misses on wide gaps. Their differences between two substrates under one metal beat predicting none, though for electrons only narrowly without the gaps of over 5 eV, but those between two metals on one substrate didn't: they were 0.44 eV off against 0.38, though 70% of those measured at 0.2 eV or more had the right sign. The works were compared with those of 62 pairs, mostly from liquid drops on ceramics or glass and then raised by 28% (the median by which the solid metals' calculated surface energies exceed their liquids' measured surface tensions), and were 0.76 J/m² too high on average, most of all on nitrides, SiC and diamond, and their differences were worse than predicting none (1.04 against 0.54 J/m²). The dipole is unchecked. Where two metals' barriers were calculated to differ by 0.65 eV or more, the measured difference was typically a third of that, so a ranking of metals is the calculation's, and may not hold in real contacts. The 25 electron barriers that were calculated at 0.6 eV or less, with 1.5 eV or more for holes, were 0.5 eV too low on average. About a fifth of the library was added after this comparison: most of its magnets, ordered alloys and semimetals, every crystal of over 24 atoms, and those with Pr, Nd or a noble gas. Eleven electron barriers with those metals, seven of them Cr's, were then 0.77 eV off, or 0.43 without Cr on BN, which was 2.2 eV too low. Three more were stopped unfinished.", "properties": {"electron barrier": {"bar": "missed, with an error in a change of substrate of 0.63 eV, against a bar of 0.40 and 1.31 for predicting no change", "least_change_taken_as_resolved": "0.65 eV"}, "hole barrier": {"bar": "missed, with an error in a change of substrate of 0.80 eV, against a bar of 0.40 and 1.71 for predicting no change", "least_change_taken_as_resolved": "0.8 eV"}}, "failed": {"a barrier's change between two metals on one substrate": "an error of 0.44 eV, against a bar of 0.40 and 0.38 for predicting no change", "work of separation": "an error in a change of 1.04 J/m², against a bar of 0.45 and 0.54 for predicting no change"}}, "known_limit": "Against measurements of liquid metals on crystals with a gap, this method's works of separation did worse than predicting no change. They are those of ideal, clean faces, and can be many times the measured ones, above all on diamond, SiC and nitrides. Our DFT code often warns that a k-mesh, which is shifted off Γ, lacks the crystal's symmetry. For 107 bulk crystals with that warning, the HSE06 gaps were within 0.1 eV of VASP's. Its effect on the slabs is untested.", "warnings": ["Spin–orbit coupling may close or invert GeTe's gap, which these edges don't allow for, so they may be out by a few tenths of an eV.", "Nothing tests how far the two crystals would react in time, or whether this interface could be grown. Other faces, endings or oxygen contents can give very different values."], "caution": "Some of these results are doubtful; see the notes after them.", "substrate": {"formula": "GeTe", "space_group": "Fm-3m", "lattice_lengths_A": [5.945, 5.945, 5.945], "face": "(111)", "cells_in_the_ending": 2, "outer_planes_before_relaxing": "Ge, Te₂ at 1.7 Å", "on_the_relaxed_bare_face": "each element's outermost atom lies at a depth of 0.0 Å for Ge and 1.3 Å for Te", "hse06_gap_eV": 0.28, "r2scan_rvv10_gap_without_spin_orbit_coupling_eV": 0.12, "spin_orbit_coupling_included": true, "bare_ionisation_energy_eV": 4.44, "bare_electron_affinity_eV": 4.16}, "film": {"formula": "Bi2Ru2O7", "space_group": "Fd-3m", "lattice_lengths_A": [10.266, 10.266, 10.266], "face": "(111)", "cells_in_the_ending": 1, "outer_planes_before_relaxing": "O₄, Bi₃Ru at 1.0 Å, O₄ at 2.0 Å", "on_the_relaxed_bare_face": "each element's outermost atom lies at a depth of 0.0 Å for Bi, 0.0 Å for O and 1.1 Å for Ru", "note": "The lattice lengths are the unstrained crystal's, and the bare levels the strained film's.", "bare_work_function_eV": 5.12}, "fit": "2 cells of Bi₂Ru₂O₇(111) on 6 of GeTe(111), with [10-1] along [1-21], in 91.8 Å² and 172 atoms; the film is strained by +0.3% and +0.3% in the plane and +0.4% along its normal", "values": {"electron_barrier_eV": 0.65, "hole_barrier_eV": -0.37, "work_of_separation_J_per_m2": 0.99, "shortest_distance_across_A": 1.86, "interface_dipole_eV": 0.31}, "standard_errors": {"electron_barrier_eV": 0.37, "hole_barrier_eV": 0.37, "interface_dipole_eV": 0.37}, "definitions": {"electron_barrier_eV": "The substrate's conduction edge less the Fermi level.", "hole_barrier_eV": "The Fermi level less the substrate's valence edge.", "work_of_separation_J_per_m2": "The energy to part the interface into two relaxed slabs, with the film still strained.", "shortest_distance_across_A": "The shortest distance between an atom of the substrate and one of the film.", "interface_dipole_eV": "How far joining raises the film's levels against the substrate's, from where a common vacuum level puts them.", "standard_errors": "Rough allowances for tied endings, a field in a slab, charge in r²SCAN's bands or a semimetal's gap on the k-mesh. They aren't statistical, and leave out the method's own error."}, "search": ["the learned potential PET-MAD, with D3's dispersion, relaxed 32 placings of 2 pairs of endings, and has a work of separation of 1.11 J/m² for this one", "GeTe(111) is made neutral by a partly filled outer plane, and ends, before relaxing and in 2 cells of its face, in Ge, Te₂ at 1.7 Å", "Bi₂Ru₂O₇ ends, before relaxing and in one cell of its face, in O₄, Bi₃Ru at 1.0 Å, O₄ at 2.0 Å"], "other_endings": ["in the same DFT with Bi₂Ru₂O₇ ending in O₃, BiRu₃ at 0.5 Å, O₃ at 0.9 Å, O₄ at 2.5 Å, which ranks 0.24 J/m² behind: electron barrier 0.19 eV, hole barrier 0.09 eV, dipole −0.66 eV and work of separation 0.75 J/m², with a bare work function of 3.69 eV for Bi₂Ru₂O₇ and O–Ge nearest across (its joined cell's furthest atom, of Te, moved 0.85 Å; less sure, for charge in r²SCAN's own bands and a slab that may have changed form)"], "bonding": "shortest distance across 1.86 Å (O–Ge, the film's atom first); contacts within 1.17 times their covalent radii and 0.7 Å of both atoms' shortest: O–Ge 5.4 per nm² at 1.86–1.90 Å", "structure": {"cell_A": [[0.0, 7.281, 0.0], [-12.611, 0.0, 0.0], [0.0, 0.0, 50.4]], "symbols": "Ge Te Te Ge Ge Te Te Ge Ge Te Te Ge Ge Te Te Ge Ge Te Te Ge Ge Te Te Ge Ge Te Te Ge Ge Te Te Ge Ge Te Te Ge Ge Te Te Ge Ge Te Te Ge Ge Te Te Ge Ge Te Te Ge Ge Te Te Ge Ge Te Te Ge Ge Te Te Ge Ge Te Te Ge Ge Te Te Ge Ge Te Te Ge Ge Te Te Ge Ge Te Te Ge O O O Bi Ru Ru Ru O O O O O O O Bi Bi Bi Ru O O O O O O O Bi Ru Ru Ru O O O O O O O Bi Bi Bi Ru O O O O O O O Bi Ru Ru Ru O O O O O O O Bi Bi Bi Ru O O O O O O O Bi Ru Ru Ru O O O O O O O Bi Bi Bi Ru O O O O", "substrate_atoms": 84, "positions_from_the_learned_potential_A": [[-6.29, 6.06, 7.38], [-8.39, 4.82, 8.75], [-6.3, 1.15, 8.77], [-8.4, 0.04, 10.3], [-6.3, 3.71, 10.82], [-6.3, 6.01, 12.37], [-8.4, 2.41, 12.29], [-6.31, 1.21, 14.05], [-4.2, 4.85, 14.05], [-8.41, 7.28, 15.77], [-6.31, 3.64, 15.77], [-8.41, 2.43, 17.49], [-6.31, 6.07, 17.49], [-6.31, 1.21, 19.2], [-4.2, 4.85, 19.2], [-6.31, 3.64, 20.92], [-8.41, 7.28, 20.92], [-8.41, 2.43, 22.63], [-6.31, 6.07, 22.63], [-8.41, 4.85, 24.35], [-6.31, 1.21, 24.35], [-6.29, 3.63, 25.89], [-8.38, 0.0, 25.91], [-6.5, 6.14, 27.83], [-8.34, 2.49, 28.01], [-8.42, 4.91, 29.55], [-6.29, 1.13, 29.44], [-6.23, 3.96, 31.11], [-2.09, 6.06, 7.38], [-4.19, 4.82, 8.75], [-2.1, 1.15, 8.77], [-4.2, 0.04, 10.3], [-2.1, 3.71, 10.82], [-2.1, 6.01, 12.37], [-4.2, 2.41, 12.29], [-2.1, 1.21, 14.05], [-0.0, 4.85, 14.05], [-4.2, 7.28, 15.77], [-2.1, 3.64, 15.77], [-4.2, 2.43, 17.49], [-2.1, 6.07, 17.49], [-2.1, 1.21, 19.2], [-0.0, 4.85, 19.2], [-2.1, 3.64, 20.92], [-4.2, 7.28, 20.92], [-4.2, 2.43, 22.63], [-2.1, 6.07, 22.63], [-4.2, 4.85, 24.35], [-2.1, 1.21, 24.35], [-2.11, 3.64, 25.91], [-4.22, 7.28, 25.91], [-1.97, 6.19, 27.85], [-4.2, 2.31, 27.91], [-4.3, 4.87, 29.29], [-2.06, 1.24, 29.43], [-2.59, 4.3, 31.43], [-10.49, 6.06, 7.38], [-12.6, 4.82, 8.75], [-10.5, 1.15, 8.77], [-12.6, 0.04, 10.3], [-10.5, 3.71, 10.82], [-10.51, 6.01, 12.37], [-12.61, 2.41, 12.29], [-10.51, 1.21, 14.05], [-8.41, 4.85, 14.05], [0.0, 7.28, 15.77], [-10.51, 3.64, 15.77], [0.0, 2.43, 17.49], [-10.51, 6.07, 17.49], [-10.51, 1.21, 19.2], [-8.41, 4.85, 19.2], [-10.51, 3.64, 20.92], [0.0, 7.28, 20.92], [0.0, 2.43, 22.63], [-10.51, 6.07, 22.63], [0.0, 4.85, 24.35], [-10.51, 1.21, 24.35], [-10.5, 3.66, 25.92], [-12.61, 7.25, 25.97], [-10.66, 6.0, 27.8], [-0.02, 2.52, 27.94], [-12.61, 4.93, 29.43], [-10.49, 1.18, 29.29], [-10.83, 2.79, 31.47], [-7.9, 1.06, 43.02], [-5.49, 6.86, 42.98], [-5.5, 2.52, 42.98], [-4.59, 4.7, 42.97], [-7.4, 2.79, 42.57], [-7.4, 6.6, 42.57], [-4.3, 1.06, 42.53], [-6.78, 4.7, 42.63], [-9.3, 6.14, 42.16], [-9.3, 3.26, 42.17], [-7.26, 2.56, 40.67], [-4.61, 1.06, 40.63], [-7.25, 6.83, 40.67], [-4.38, 4.7, 40.9], [-9.51, 6.54, 39.85], [-9.5, 2.84, 39.83], [-6.29, 4.7, 39.48], [-6.39, 1.05, 39.69], [-8.49, 4.7, 39.1], [-5.57, 6.84, 38.67], [-8.09, 1.05, 38.68], [-5.57, 2.56, 38.68], [-6.0, 4.7, 37.25], [-9.73, 6.86, 37.14], [-9.71, 2.55, 37.19], [-8.63, 4.72, 36.73], [-5.33, 6.52, 36.74], [-5.34, 2.88, 36.74], [-8.49, 1.05, 36.77], [-4.72, 1.07, 36.53], [-7.25, 2.53, 36.24], [-7.25, 6.85, 36.23], [-5.17, 6.08, 34.87], [-8.75, 1.07, 34.8], [-5.27, 3.42, 34.9], [-8.45, 4.7, 34.52], [-7.31, 2.75, 33.97], [-7.22, 6.6, 33.92], [-3.99, 1.0, 32.58], [-10.39, 1.06, 33.72], [-5.95, 1.06, 33.32], [-9.64, 6.85, 32.8], [-5.98, 4.96, 32.62], [-9.45, 2.38, 32.64], [-1.59, 4.7, 43.02], [-11.8, 3.22, 42.98], [-11.8, 6.16, 42.98], [-10.89, 1.06, 42.97], [-1.1, 6.44, 42.57], [-1.09, 2.96, 42.57], [-10.6, 4.7, 42.53], [-0.47, 1.06, 42.63], [-2.99, 2.5, 42.16], [-2.99, 6.9, 42.17], [-0.95, 6.2, 40.67], [-10.92, 4.7, 40.63], [-0.95, 3.19, 40.67], [-10.69, 1.05, 40.9], [-3.2, 2.9, 39.85], [-3.19, 6.48, 39.83], [-12.59, 1.06, 39.48], [-0.08, 4.69, 39.69], [-2.19, 1.06, 39.1], [-11.87, 3.2, 38.67], [-1.78, 4.69, 38.68], [-11.87, 6.2, 38.68], [-12.18, 1.05, 37.25], [-3.41, 3.18, 37.16], [-3.4, 6.21, 37.19], [-2.53, 1.06, 36.64], [-11.58, 2.86, 36.75], [-11.61, 6.52, 36.73], [-2.18, 4.68, 36.78], [-10.93, 4.7, 36.21], [-0.91, 6.14, 36.23], [-0.87, 3.25, 36.22], [-11.36, 2.4, 34.84], [-2.62, 4.74, 34.84], [-11.37, 6.86, 34.75], [-2.86, 0.86, 34.38], [-1.31, 6.32, 34.01], [-0.76, 2.69, 33.99], [-10.55, 5.06, 33.7], [-4.34, 4.7, 33.84], [-0.21, 4.58, 33.28], [-3.66, 3.22, 32.57], [-11.91, 1.61, 32.46], [-3.12, 5.75, 32.52]], "relaxed_positions_A": [[-6.29, 6.06, 7.38], [-8.39, 4.82, 8.75], [-6.3, 1.15, 8.77], [-8.4, 0.04, 10.3], [-6.3, 3.71, 10.82], [-6.3, 6.01, 12.37], [-8.4, 2.41, 12.29], [-6.31, 1.21, 14.05], [-4.2, 4.85, 14.05], [-8.41, 7.28, 15.77], [-6.31, 3.64, 15.77], [-8.41, 2.43, 17.49], [-6.31, 6.07, 17.49], [-6.31, 1.21, 19.2], [-4.2, 4.85, 19.2], [-6.31, 3.64, 20.92], [-8.41, 7.28, 20.92], [-8.41, 2.43, 22.63], [-6.31, 6.07, 22.63], [-8.41, 4.85, 24.35], [-6.31, 1.21, 24.35], [-6.29, 3.65, 25.94], [-8.38, 0.03, 25.97], [-6.52, 6.15, 27.81], [-8.31, 2.51, 28.01], [-8.38, 4.91, 29.59], [-6.28, 1.13, 29.46], [-6.2, 3.94, 31.02], [-2.09, 6.06, 7.38], [-4.19, 4.82, 8.75], [-2.1, 1.15, 8.77], [-4.2, 0.04, 10.3], [-2.1, 3.71, 10.82], [-2.1, 6.01, 12.37], [-4.2, 2.41, 12.29], [-2.1, 1.21, 14.05], [0.0, 4.85, 14.05], [-4.2, 7.28, 15.77], [-2.1, 3.64, 15.77], [-4.2, 2.43, 17.49], [-2.1, 6.07, 17.49], [-2.1, 1.21, 19.2], [0.0, 4.85, 19.2], [-2.1, 3.64, 20.92], [-4.2, 7.28, 20.92], [-4.2, 2.43, 22.63], [-2.1, 6.07, 22.63], [-4.2, 4.85, 24.35], [-2.1, 1.21, 24.35], [-2.1, 3.64, 25.95], [-4.2, 7.28, 25.96], [-1.95, 6.2, 27.84], [-4.17, 2.3, 27.93], [-4.26, 4.89, 29.28], [-2.03, 1.23, 29.46], [-2.59, 4.3, 31.39], [-10.49, 6.06, 7.38], [-12.6, 4.82, 8.75], [-10.5, 1.15, 8.77], [-12.6, 0.04, 10.3], [-10.5, 3.71, 10.82], [-10.51, 6.01, 12.37], [-12.61, 2.41, 12.29], [-10.51, 1.21, 14.05], [-8.41, 4.85, 14.05], [0.0, 7.28, 15.77], [-10.51, 3.64, 15.77], [0.0, 2.43, 17.49], [-10.51, 6.07, 17.49], [-10.51, 1.21, 19.2], [-8.41, 4.85, 19.2], [-10.51, 3.64, 20.92], [0.0, 7.28, 20.92], [0.0, 2.43, 22.63], [-10.51, 6.07, 22.63], [0.0, 4.85, 24.35], [-10.51, 1.21, 24.35], [-10.48, 3.65, 25.96], [-12.59, 7.28, 26.0], [-10.66, 5.96, 27.71], [-0.01, 2.52, 27.94], [-12.57, 4.94, 29.43], [-10.46, 1.14, 29.26], [-11.0, 2.65, 31.4], [-7.91, 1.07, 42.98], [-5.5, 6.87, 42.94], [-5.51, 2.53, 42.94], [-4.6, 4.71, 42.93], [-7.41, 2.8, 42.53], [-7.41, 6.61, 42.53], [-4.3, 1.07, 42.49], [-6.78, 4.7, 42.59], [-9.31, 6.15, 42.12], [-9.31, 3.27, 42.12], [-7.27, 2.57, 40.63], [-4.62, 1.07, 40.59], [-7.26, 6.84, 40.63], [-4.39, 4.7, 40.85], [-9.52, 6.55, 39.8], [-9.51, 2.85, 39.78], [-6.3, 4.71, 39.44], [-6.4, 1.06, 39.65], [-8.5, 4.71, 39.06], [-5.58, 6.85, 38.62], [-8.1, 1.06, 38.64], [-5.58, 2.57, 38.63], [-5.99, 4.71, 37.21], [-9.76, 6.88, 37.1], [-9.72, 2.55, 37.14], [-8.66, 4.69, 36.69], [-5.34, 6.53, 36.69], [-5.34, 2.9, 36.71], [-8.5, 1.06, 36.72], [-4.75, 1.08, 36.46], [-7.26, 2.55, 36.2], [-7.24, 6.88, 36.18], [-5.15, 6.09, 34.81], [-8.81, 1.08, 34.77], [-5.27, 3.39, 34.82], [-8.43, 4.72, 34.52], [-7.29, 2.79, 33.92], [-7.28, 6.63, 33.85], [-4.01, 1.02, 32.55], [-10.44, 1.09, 33.7], [-5.97, 1.08, 33.27], [-9.62, 6.87, 32.76], [-6.07, 4.86, 32.63], [-9.59, 2.46, 32.6], [-1.6, 4.71, 42.98], [-11.81, 3.23, 42.94], [-11.81, 6.17, 42.94], [-10.9, 1.07, 42.93], [-1.11, 6.44, 42.53], [-1.1, 2.97, 42.53], [-10.61, 4.71, 42.49], [-0.48, 1.06, 42.59], [-3.0, 2.51, 42.12], [-3.0, 6.91, 42.12], [-0.96, 6.21, 40.63], [-10.93, 4.71, 40.59], [-0.96, 3.2, 40.63], [-10.7, 1.06, 40.85], [-3.21, 2.91, 39.8], [-3.2, 6.49, 39.78], [-12.6, 1.07, 39.44], [-0.09, 4.7, 39.65], [-2.2, 1.07, 39.06], [-11.88, 3.21, 38.62], [-1.79, 4.7, 38.64], [-11.88, 6.21, 38.63], [-12.2, 1.07, 37.21], [-3.45, 3.25, 37.1], [-3.43, 6.19, 37.13], [-2.54, 1.05, 36.57], [-11.61, 2.87, 36.7], [-11.62, 6.53, 36.69], [-2.2, 4.7, 36.72], [-10.95, 4.7, 36.17], [-0.95, 6.19, 36.15], [-0.91, 3.24, 36.16], [-11.44, 2.4, 34.8], [-2.6, 4.73, 34.75], [-11.36, 6.87, 34.71], [-2.86, 0.88, 34.35], [-1.29, 6.35, 33.91], [-0.85, 2.76, 33.91], [-10.54, 5.07, 33.66], [-4.36, 4.72, 33.78], [-0.14, 4.62, 33.25], [-3.7, 3.23, 32.5], [-12.02, 1.51, 32.45], [-3.14, 5.77, 32.46]], "largest_force_eV_per_A": 0.046}, "notes_on_the_results": {"warnings": ["GeTe's bare levels, and so the dipole, are those of its partly filled plane, and may be far from a real surface's. So may the line-up, where the crystals hardly bond.", "The Fermi level has reached r²SCAN's own valence band, whose carriers hold it back, so the barriers are less sure. The edges are read just behind the relaxed atoms.", "A negative barrier's size isn't reliable, since the edges were corrected after the charge had settled, and the k-mesh misses the band's extremum. It means that there is little or no barrier, and that the other is about the gap."]}, "run_times": ["structure search with the learned potential PET-MAD and D3 (172 atoms): 617 s on 16 vCPUs (AMD EPYC).", "r²SCAN+rVV10 potentials and edges of a bulk crystal in our DFT code (2 atoms): 3 s on 16 vCPUs (AMD EPYC).", "HSE06 band edges of a bulk crystal in our DFT code (2 atoms): 5 s on 16 vCPUs (AMD EPYC).", "r²SCAN+rVV10 relaxation of a slab in our DFT code, 5 runs (84 to 172 atoms): 114 to 1,083 s each on 16 vCPUs (AMD EPYC, Intel Xeon).", "r²SCAN+rVV10 single point of a slab in our DFT code, 2 runs (172 atoms): 834 to 1,321 s each on 60 vCPUs (Intel Xeon).", "r²SCAN+rVV10 single point of a slab in our DFT code, 3 runs (84 to 88 atoms): 133 to 225 s each on 16 vCPUs (AMD EPYC)."]}